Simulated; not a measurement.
{"material": "amorphous Si₁₆Se₈₄", "family": "chalcogenide glasses", "design": {"Ge": 0, "As": 0, "Sb": 0, "Si": 16, "Ga": 0, "chalcogens": {"Se": 100}}, "nominal_atomic_percent": {"Si": 16, "Se": 84.0}, "method": "One small cell of this glass, which a learned potential quenched from the melt. r²SCAN-D3 in the DFT code relaxed the atoms without spin, in a cell whose volume the potential had set, and HSE06 was run on the result. A gap lies between a cell's highest filled and lowest empty levels at Γ. The gap without tail states leaves about four orbitals per hundred atoms out of each band. The formation energy is from the elements' crystals, with no correction. The quench is many orders of magnitude faster than any real melt's, and the glass has no hydrogen or pores, so a deposited film may be denser or lighter. This composition may crystallise or unmix when it is really melted. In tests r²SCAN-D3 lowered the potential's resting cells by 20 to 75 meV/atom, so the potential's structures are approximate.", "check_against_measurements": "None of these values has been checked against measurements.", "atoms_in_the_cell": {"Se": 68, "Si": 13}, "shows_crystalline_order": false, "formation_energy_ev_per_atom": -0.143, "r2scan_gap_ev": 1.122, "r2scan_gap_without_tail_states_ev": 1.841, "hse06_gap_ev": 1.763, "hse06_gap_without_tail_states_ev": 2.483, "relaxation": {"converged": true, "steps": 34, "energy_change_ev": -3.75, "largest_force_left_ev_per_angstrom": 0.038}, "structure_from_the_learned_potential": {"cubic_cell_side_angstrom": 13.802, "positions_angstrom": {"Se": [[3.229, 11.219, 11.181], [11.991, 7.548, 1.639], [6.289, 0.428, 7.439], [1.883, 7.923, 9.867], [5.419, 12.057, 8.028], [0.426, 6.737, 4.39], [4.295, 9.426, 12.403], [8.325, 0.577, 8.597], [6.091, 1.863, 11.433], [7.626, 3.399, 3.447], [13.217, 8.449, 6.796], [3.533, 3.956, 1.312], [8.964, 11.358, 4.394], [0.905, 10.47, 0.162], [11.349, 7.046, 6.374], [1.759, 10.932, 7.652], [0.128, 13.435, 5.611], [7.886, 8.962, 12.041], [13.118, 2.266, 0.682], [11.098, 11.126, 1.46], [4.374, 6.087, 4.616], [0.744, 10.191, 3.846], [8.755, 10.826, 9.292], [0.633, 3.228, 6.487], [1.185, 13.573, 2.2], [8.645, 5.157, 2.229], [8.275, 2.63, 11.659], [10.72, 2.801, 5.446], [13.365, 4.421, 8.258], [8.562, 3.731, 5.588], [3.713, 8.323, 4.979], [12.783, 0.764, 8.766], [2.598, 2.292, 4.387], [7.872, 7.866, 4.585], [11.443, 3.833, 1.392], [5.343, 6.606, 13.347], [3.918, 11.03, 1.923], [10.186, 0.536, 5.075], [6.348, 13.35, 11.764], [9.045, 4.94, 8.464], [3.779, 5.113, 6.654], [5.73, 3.943, 7.261], [7.04, 6.872, 2.626], [10.204, 8.762, 12.398], [11.557, 3.267, 11.271], [0.762, 4.954, 2.87], [0.189, 5.611, 13.049], [2.748, 7.523, 1.477], [3.75, 12.659, 4.938], [1.228, 2.595, 11.189], [11.554, 12.716, 13.582], [2.763, 0.757, 8.163], [12.142, 9.49, 8.676], [8.449, 9.091, 7.658], [7.489, 12.092, 1.099], [5.417, 4.254, 13.746], [9.569, 9.204, 3.614], [9.937, 0.699, 2.698], [7.226, 6.702, 11.947], [9.884, 12.33, 11.957], [10.183, 7.032, 0.178], [6.748, 5.455, 8.779], [4.196, 2.112, 2.622], [9.505, 12.513, 7.815], [10.057, 6.55, 9.878], [4.007, 6.951, 9.406], [4.902, 9.061, 8.65], [8.852, 1.648, 13.749]], "Si": [[1.936, 8.239, 3.525], [0.674, 1.074, 7.277], [9.371, 12.319, 2.372], [1.668, 11.361, 2.12], [1.946, 0.103, 4.333], [2.896, 9.917, 9.349], [10.418, 8.06, 8.191], [2.972, 9.564, 0.455], [8.195, 13.346, 13.124], [12.989, 5.532, 1.302], [3.326, 12.552, 7.192], [13.217, 2.743, 9.803], [13.432, 3.452, 12.568]]}}, "structure_relaxed_by_dft": {"cubic_cell_side_angstrom": 13.802, "positions_angstrom": {"Se": [[3.852, 10.935, 10.834], [12.174, 7.261, 1.984], [6.648, 0.146, 6.921], [1.168, 8.388, 9.876], [5.404, 12.304, 8.213], [0.711, 6.713, 4.264], [4.536, 8.878, 12.082], [8.309, 0.426, 8.513], [6.021, 2.069, 10.978], [7.297, 3.605, 3.419], [12.928, 7.899, 7.807], [3.357, 3.606, 0.363], [8.502, 11.732, 4.734], [1.443, 10.615, 13.611], [10.944, 7.067, 6.58], [1.789, 11.282, 7.74], [0.47, 0.369, 4.958], [8.237, 8.824, 12.444], [13.523, 2.135, 0.888], [10.274, 10.818, 1.576], [4.847, 6.181, 4.619], [1.159, 10.178, 3.543], [8.755, 10.769, 9.674], [0.408, 3.621, 6.686], [1.952, 13.5, 1.895], [8.436, 5.392, 2.441], [8.241, 2.713, 11.343], [10.416, 3.039, 5.472], [12.977, 4.222, 8.623], [8.105, 3.415, 5.626], [4.046, 8.383, 4.674], [13.101, 0.526, 8.507], [3.695, 2.323, 3.863], [7.805, 8.146, 4.904], [11.699, 3.555, 1.411], [5.646, 6.759, 13.711], [4.441, 10.658, 1.639], [10.657, 0.745, 5.292], [6.058, 13.736, 12.049], [8.411, 5.265, 8.269], [3.604, 5.09, 6.382], [5.162, 3.865, 7.665], [7.212, 7.38, 2.755], [10.53, 8.372, 12.456], [11.705, 2.614, 11.468], [0.987, 4.792, 2.928], [0.196, 5.383, 12.995], [2.657, 7.361, 1.179], [3.999, 12.541, 4.922], [1.386, 2.33, 11.183], [11.077, 12.495, 0.104], [2.96, 1.14, 7.641], [11.524, 9.461, 9.02], [7.934, 9.072, 8.255], [7.273, 13.211, 1.739], [4.881, 4.612, 12.797], [9.594, 9.621, 4.697], [10.865, 0.327, 2.956], [7.456, 6.594, 12.078], [9.34, 12.779, 12.33], [10.448, 6.792, 0.435], [6.166, 5.264, 9.234], [4.65, 2.116, 1.73], [9.762, 12.396, 8.277], [9.731, 6.231, 9.992], [2.326, 6.798, 8.355], [4.235, 8.232, 8.349], [8.32, 2.458, 13.684]], "Si": [[2.23, 8.161, 3.299], [0.784, 1.367, 6.985], [9.251, 12.505, 2.723], [2.248, 11.26, 1.85], [2.571, 0.282, 4.021], [2.819, 9.81, 9.186], [9.933, 7.939, 8.43], [3.308, 9.34, 0.154], [7.836, 0.235, 13.493], [13.18, 5.306, 1.356], [3.444, 12.736, 7.149], [13.298, 2.355, 9.864], [13.623, 3.156, 12.629]]}}, "run_times": ["a learned potential's quench at 0.5 K/ps in LAMMPS, 4 melts to a run, 4 runs (400 atoms): 4,218 to 4,241 s each on 4 vCPUs (Intel Xeon).", "a learned potential's quench of 6 small cells in LAMMPS (81 atoms): 211 s on 4 vCPUs (AMD EPYC).", "r²SCAN-D3 relaxation, 6 runs (81 atoms): 183 to 1,040 s each on 16 vCPUs (AMD EPYC, Intel Xeon).", "r²SCAN-D3 single point, 6 runs (81 atoms): 10 to 21 s each on 16 vCPUs (AMD EPYC).", "HSE06 single point, 5 runs (81 atoms): 32 to 56 s each on 16 vCPUs (AMD EPYC).", "HSE06 single point (81 atoms): 367 s on 16 vCPUs (AMD EPYC)."]}